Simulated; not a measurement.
{"formula": "Sr3ScAs3", "space_group": "Pnma", "property": "band gap", "method": {"name": "HSE06, without phonons or spin–orbit coupling, but for the values that name the coupling", "program": "dft", "known_error": "In our tests on 150 semiconductors to which it gave 1 to 4 eV, HSE06 missed the measured gap by 0.3 eV on average, and was up to about 1 eV too narrow in ionic ones."}, "notes": ["HSE06's band edges were sought on its k-mesh, at points where the ground state's bands lie at or near their edges, and where its own levels pointed to a narrower gap. So a place that symmetry doesn't fix is usually taken from those bands, and is only rough.", "Coordinates of k are in the reciprocal axes of the conventional cell."], "structure": {"cell": {"a": 12.827, "b": 4.489, "c": 14.332}, "sites": [["Sr", "4c", 0.0724, 0.25, 0.1], ["Sr", "4c", 0.2698, 0.25, 0.2905], ["Sr", "4c", 0.3496, 0.25, -0.0012], ["Sc", "4c", 0.0502, 0.25, 0.7033], ["As", "4c", 0.0408, 0.25, 0.3555], ["As", "4c", 0.0993, 0.25, 0.8828], ["As", "4c", 0.24, 0.25, 0.6301]], "relaxed_in": "r²SCAN+rVV10", "starting_structure": "a guess, made by putting other elements into another crystal's structure, and relaxing or resizing it with learned potentials"}, "values": {"band_gap_eV": 1.84, "gap_type": "indirect", "valence_top_at": "near k = (0.16, 0, 0.28)", "conduction_bottom_at": "zone-boundary point k = (0, 0.5, 0.5)", "least_direct_gap_eV": 2.0, "least_direct_gap_at": "near k = (0, 0, 0.17)", "band_gap_with_spin_orbit_eV": 1.81}, "ground_state": {"method": "r²SCAN+rVV10", "program": "dft", "energy_above_hull_meV_per_atom": 0, "band_gap_eV": 1.5, "magnetic_order": "none"}, "notes_on_the_results": {"notes": ["The gap with spin–orbit coupling is HSE06's, less the 0.03 eV that the coupling takes from the gap in r²SCAN on this structure."]}, "run_times": {"this_property": ["HSE06 single point with band energies (28 atoms, 10 k-points, bands at 9 k-points): 46 s on 32 vCPUs (AMD EPYC).", "r²SCAN single point (28 atoms, 12 k-points): 15 s on 4 vCPUs (AMD EPYC).", "r²SCAN single point (28 atoms, 60 k-points): 17 s on 16 vCPUs (AMD EPYC).", "r²SCAN single point with band energies, 3 runs (28 atoms, 12 k-points): from 23 s (bands at 20 k-points) to 42 s (bands at 43 k-points) on 16 vCPUs (AMD EPYC), summing to 1.7 min.", "r²SCAN+SOC single point with band energies (28 atoms, 12 k-points, with a search for the band edges over many further k-points): 53 s on 16 vCPUs (AMD EPYC).", "Together these used 72 vCPU-minutes.", "Of these, the runs added for a study of the band edges with spin–orbit coupling (methods run: r²SCAN, r²SCAN+SOC) used 47 vCPU-minutes.", "A calculation may also rest on runs that weren't added for it."]}}